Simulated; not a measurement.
{"material": "P-3c1 Mg₄Ta₂O₉(0001) on P-3m1 GeSb₄Te₇(0001)", "family": "junctions of semiconductors and insulators", "design": {"substrate": "GeSb4Te7", "film": "Mg4Ta2O9", "fit": 1}, "method": "Our DFT code. r²SCAN+rVV10 with PAW at 480 eV and a dipole correction, on two stoichiometric slabs that meet at one interface, in vacuum. A metal's slab is about 12 Å thick, and another's about 18 to 22 Å, or less in the densest crystals. The learned potential PET-MAD, with D3, thins the strained film, relaxes each slab's far face, and searches the placings of a few stored endings. It moves a magnetic metal, and some other magnets, only as a whole, and those thin as a usual metal does. For up to three pairs of endings, DFT then relaxes up to 6 Å on each side of the interface, with the rest of the film rigid, and the same atoms of each slab alone. The values are those of the pair with the highest work of separation less the cost of its two cuts, which is the potential's less what the bare slabs gain in DFT. Band edges are the unstrained bulk crystals' in HSE06, plus spin–orbit shifts from r²SCAN in VASP where an element is as heavy as Cu (in a magnet, only with Se, Br, Te or I). They are lined up by the atoms' potentials in each slab's middle, and followed to the interface along any field there. Where a metal's carriers enter r²SCAN's own bands, they are read just behind the relaxed atoms. The crystals were relaxed once beforehand in VASP's r²SCAN+rVV10, and PET-MAD ranked their faces.", "check_against_measurements": {"summary": "The valence offsets were compared with published measurements on 103 pairs, whatever face was measured, and the conduction offsets on 40, many of them derived from measured gaps. They were 0.91 and 0.93 eV off (root mean square). Half of the valence offsets were within 0.38 eV, but 19 missed by over 1 eV, and the worst by 3.9 eV. Sorted afterwards, those with a face that is said to be made neutral by a partly filled plane, or with a warning of a field, did no better than predicting no change, and those with a gap of over 6 eV were about 1.2 eV off. The work and the dipole are unchecked. About a fifth of the library was added after this comparison: most of its magnets, ordered alloys and semimetals, every crystal of over 24 atoms, and those with Pr, Nd or a noble gas.", "properties": {"valence offset": {"bar": "missed, with a mean error in a change of 0.92 eV, against a bar of 0.35 and 1.76 for predicting no change", "least_change_taken_as_resolved": "0.95 eV"}, "conduction offset": {"bar": "missed, with a mean error in a change of 0.70 eV, against a bar of 0.35 and 1.42 for predicting no change", "least_change_taken_as_resolved": "0.95 eV"}}}, "no_result": "The band edges of bulk GeSb₄Te₇ couldn't be calculated, so no DFT was run on the interface. The electrons did not reach self-consistency.", "run_times": ["r²SCAN+rVV10 potentials and edges of a bulk crystal in our DFT code, 2 runs (12 to 30 atoms): 8 to 17 s each on 16 vCPUs (AMD EPYC).", "HSE06 band edges of a bulk crystal in our DFT code (12 atoms): 36 s on 16 vCPUs (AMD EPYC).", "HSE06 band edges of a bulk crystal in our DFT code (30 atoms): 26 s on 60 vCPUs (AMD EPYC).", "structure search with the learned potential PET-MAD and D3 (183 atoms): 502 s on 16 vCPUs (AMD EPYC)."]}